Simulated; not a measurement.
{"property": "nucleation of a metal on a surface: a small cluster", "metal": "Ni", "atoms": 3, "substrate": "Si(100)-(2×1), with one H on each dimer atom", "series": ["Ni clusters on Si(100)-(2×1), with one H on each dimer atom, by the number of atoms", "Clusters of 3 atoms on Si(100)-(2×1), with one H on each dimer atom, by the metal", "Clusters of 3 Ni atoms, by the substrate"], "slab": "The slab was cut from the bulk crystal, with 7 atomic layers and an H-capped back. The lowest 2 layers and their H are held. Its cell has 80 atoms. This is the flat monohydride, whereas a wafer that was last cleaned in HF is rougher and richer in H.", "method": "Plane-wave PAW DFT, with a dipole correction, a 2×2 k-mesh shifted off Γ and 0.03 eV of Gaussian smearing, from which the energies are extrapolated to none. r²SCAN+rVV10 (cutoff 510 eV) chose the structures. PBEsol (510 eV) and rev-vdW-DF2 (510 eV) relaxed those again wherever they give a value, with no wider search. All are on r²SCAN+rVV10's lattice. In the DFT code each final energy had a search for lower electronic states with collinear spins, which doesn't try every magnetic order. There is no spin–orbit, zero-point or thermal term, and no vibrations were calculated. The free atom is in each method's lowest state, which needn't be the real atom's.", "search": "The learned potentials PET-MAD-S v1.6.0 and PET-OMat-S v1.0.0 (with D3) and a third one relaxed 530 random, grown and altered starts, and any that split or came within 4.3 Å of its periodic image was dropped. r²SCAN+rVV10 at 450 eV on a 1×1 k-mesh shifted off Γ began to relax 9 of their low structures, and went on with 4, of which 1 had the full settings. A potential also chose some of the relaxations' steps, but every structure here ends on DFT's own forces (at most 0.06 eV/Å, or 0.08 in the other relaxed methods).", "definitions": "On the learned potentials most of this metal's clusters break bonds of this surface, so flat and heaped ones aren't compared. The energies are of the lowest structure that was met by relaxing clusters onto the surface, and include any reaction, so the binding against free atoms is only a lower bound. A positive binding is a gain.", "known_errors": "This method missed our own marks against measurements. In r²SCAN+rVV10, dimers' binding on metals had a median error of 47% (0.09 eV; always guessing the measured median gives 34%), too strong in 6 of 14, with the right sign in 10 of 11 changes over 0.1 eV. Lone atoms' binding, nearly all on metals, had a median error of 26% (0.53 eV; always guessing the measured median gives 15%), too strong in 21 of 26, with the right sign in 48 of 62 changes over 0.1 eV. Whether the flat cluster of six is the lower gave the observed wetting in 50 of 59 pairs, and wrongly said 'wets' in 9 and 'does not wet' in 0, while guessing that metals alone are wetted gets 50. No nitride, silica or passivated face was among these. A search of twice the effort from another seed, on 5 random pairs of this sort, ended over 0.1 eV lower for 3 of 10 structures and as much higher for 1 (by at most 0.6 eV, or 4% of that one's binding against free atoms).", "doubts": ["Some of these results are doubtful; see the notes after them."], "energies_eV": {"binding per atom, against lone adatoms": {"r²SCAN+rVV10": -0.13, "PBEsol": -0.07, "rev-vdW-DF2": -0.1}, "energy per atom over the bulk metal": {"r²SCAN+rVV10": 0.8, "PBEsol": 0.45, "rev-vdW-DF2": 0.75}, "binding per atom, against free atoms": {"r²SCAN+rVV10": 4.05, "PBEsol": 5.0, "rev-vdW-DF2": 4.13}}, "agreement_on_the_sign": {"binding per atom, against lone adatoms": "all 3 methods agree"}, "structures_in_r²SCAN+rVV10": {"surface_cell_ang": [[10.87, 0.0], [0.0, 10.87]], "lowest": {"shape": "planar", "distances_between_neighbours_ang": [2.47, 2.69], "each_atom's_nearest_in_the_slab_ang": ["Si 2.24, Si 2.33, Si 2.33, Si 2.37, Si 2.46, Si 2.48", "H 1.67, Si 2.25, Si 2.34, Si 2.37, Si 2.41, Si 2.43, Si 2.45", "Si 2.18, Si 2.27, Si 2.32, Si 2.37, Si 2.37, Si 2.38"], "heights_over_the_clean_slab's_highest_atom_but_H_ang": [-1.54, -1.56, -0.31], "slab_bonds_parted": {"Si–Si": 1}, "largest_move_of_a_slab_atom_but_H_ang": 0.52, "atoms'_Hirshfeld_moments_muB": [0.0, 0.0, 0.0], "moment_of_the_cell_muB": 0.0, "highest_filled_and_lowest_empty_level_on_the_mesh_from_the_vacuum_eV": [-4.78, -4.09], "binding_within_the_cluster_lifted_off_and_frozen_eV": 3.12, "binding_of_that_frozen_cluster_to_the_slab_eV": 9.03, "distance_to_its_periodic_image_ang": 7.7, "atoms_from_its_middle_ang": ["Ni 1.16 -0.01 -0.40", "Ni -0.94 1.67 -0.43", "Ni -0.22 -1.66 0.83"], "nearest_slab_atoms_ang": ["H -1.29 1.53 1.20", "Si -1.64 -0.46 -0.31", "Si 2.58 1.19 -1.65", "Si 1.19 -3.25 0.00", "Si -2.45 -2.11 1.27", "Si 2.13 -1.46 1.13", "Si 0.10 0.71 1.55", "Si 1.27 2.33 -0.03", "Si -0.72 -3.92 1.30", "Si -3.04 1.09 -1.36", "Si -0.10 -1.79 -1.55", "Si -0.19 3.81 -1.26", "Si -1.51 2.39 -2.70", "Si 1.20 -0.31 -2.86", "Si 3.72 -0.22 -0.11", "H 2.49 -1.47 2.58", "H -2.95 -1.68 2.60", "H -0.40 -4.40 2.68"]}}, "lone_adatom": {"binding_against_the_free_atom_eV": {"r²SCAN+rVV10": 4.18, "PBEsol": 5.08, "rev-vdW-DF2": 4.23}, "in_r²SCAN+rVV10": {"each_atom's_nearest_in_the_slab_ang": ["Si 2.30, Si 2.30, Si 2.33, Si 2.33, Si 2.37, Si 2.39"], "heights_over_the_clean_slab's_highest_atom_but_H_ang": [-1.68], "largest_move_of_a_slab_atom_but_H_ang": 0.06, "bader_charge_e": -0.25, "atoms'_Hirshfeld_moments_muB": [0.0], "moment_of_the_cell_muB": 0.0, "highest_filled_and_lowest_empty_level_on_the_mesh_from_the_vacuum_eV": [-4.85, -3.58]}}, "free_atom's_unpaired_electrons": {"r²SCAN+rVV10": 2.0, "PBEsol": 2.0, "rev-vdW-DF2": 2.0, "HSE06+D3(BJ)": 2.0}, "bulk_metal_cohesive_energy_eV": {"r²SCAN+rVV10": 4.85, "PBEsol": 5.46, "rev-vdW-DF2": 4.88}, "clean_slab_in_r²SCAN+rVV10": {"band_edges_from_the_vacuum_on_a_2x2_mesh_through_Gamma_eV": [-5.19, -3.77]}, "other_runs": "Those of the lone adatom, the clean slab and the other references are in this pair's record of two atoms, and each smaller cluster's in its own.", "notes_on_the_results": {"doubts": ["The lone adatom lies 1.7 Å below the slab's highest atom but H, and so in the surface or a hollow of it.", "An atom of the lowest cluster of 2 lies 2.0 Å below the slab's highest atom but H, and so in the surface or a hollow of it.", "An atom of the lowest cluster lies 1.6 Å below the slab's highest atom but H, and so in the surface or a hollow of it.", "On the learned potentials, bonds of the slab parted under 100% of the clusters of four that were let down on it. Such structures are many, so a lower one may well have been missed, for the lone adatom too.", "The program questioned the state or energy of the free atom in rev-vdW-DF2 (unconfirmed_state)."]}, "run_times": ["relaxations with a learned potential, and not DFT, 2 runs (83 atoms): 9 to 20 s each on one shared H100.", "search for a cluster's structures on the learned potential PET-MAD-S v1.6.0 (83 atoms): 843 s on 8 vCPUs (Intel Xeon).", "search for a cluster's structures on the learned potential PET-OMat-S v1.0.0 (83 atoms): 510 s on 8 vCPUs (Intel Xeon).", "r²SCAN+rVV10 points of a first look at a cluster, in the DFT code, 6 runs (83 atoms): 63 to 196 s each on 8 vCPUs (AMD EPYC, AMD EPYC 9755, Intel Xeon).", "r²SCAN+rVV10 points of a first look at a cluster (first steps chosen on PET-MAD-S v1.6.0, corrected to them), in the DFT code, 2 runs (83 atoms): 122 to 406 s each on 8 vCPUs (AMD EPYC 9755, Intel Xeon).", "r²SCAN+rVV10 points of a first look at a cluster (first steps chosen on PET-OMat-S v1.0.0, corrected to them), in the DFT code (83 atoms): 69 s on 8 vCPUs (AMD EPYC).", "r²SCAN+rVV10 points that relax a cluster, in the DFT code, 2 runs (83 atoms): 18 to 48 s each on 8 vCPUs (AMD EPYC).", "r²SCAN+rVV10 points that relax a cluster (first steps chosen on PET-MAD-S v1.6.0, corrected to them), in the DFT code (83 atoms): 51 s on 8 vCPUs (AMD EPYC 9755).", "r²SCAN+rVV10 points that relax a cluster, with the search for lower states (first steps chosen on PET-MAD-S v1.6.0, corrected to them), in the DFT code (83 atoms): 262 s on 16 vCPUs (AMD EPYC).", "PBEsol points that relax a cluster, with the search for lower states (first steps chosen on PET-MAD-S v1.6.0, corrected to them), in the DFT code (83 atoms): 190 s on 16 vCPUs (AMD EPYC 9755).", "rev-vdW-DF2 points that relax a cluster, with the search for lower states (first steps chosen on PET-MAD-S v1.6.0, corrected to them), in the DFT code (83 atoms): 341 s on 16 vCPUs (Intel Xeon).", "r²SCAN+rVV10 single points of a cluster lifted off its slab, with the search for lower states, in the DFT code (3 atoms): 855 s on 8 vCPUs (AMD EPYC 9755)."]}